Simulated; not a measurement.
{"property": "local vibrational modes of a defect", "host": "wurtzite GaN", "formula": "GaN", "defect": "F on a site of N paired with P on a site of N", "symbol": "F_N–P_N", "charge": "+2", "space_group_of_the_host": "P6_3mc", "series": ["Local modes of P on a site of N paired with another defect, in wurtzite GaN", "Local modes of F_N–P_N in wurtzite GaN, by charge", "Local modes of F_N–P_N(+2) across hosts"], "method": "Every value is calculated by DFT, and not measured, in the plane-wave PAW program VASP 6.6.1, and is in the meta-GGA r²SCAN unless it's under another method's name. The cell has 156 sites, on the lattice of r²SCAN in our DFT code, with one mean-value k-point, a cutoff of 500 eV and the PAW files F_GW_new, Ga_d_GW, N_GW_new and P_GW. Its charge has a uniform background, and its forces no correction for that. Each run began with a rough one in PBEsol, from neutral atoms, whose mismatch in charge can set off a BRMIX warning there. The form and spin that it starts from were the lowest at this charge in HSE06, in a search of many sites, shapes and spins in our DFT code, on an earlier build, in which this charge is stable for some Fermi levels. That leaves out states whose carrier spreads into the host's bands. Such a search misses a lower form in about 4% of cases. r²SCAN relaxed that start, and moved each light atom (P#2 and F#1) by ±0.02 Å along three axes. The other force constants began as the perfect supercell's in r²SCAN, with guessed springs for new bonds. Those that a local mode needs were then calculated, by further moves along it, until at least 95% of it lay along calculated moves. That analysis is by our own code. To compare methods, r²SCAN, the screened hybrid HSE06 and the GGAs PBEsol and RPBE were each set to relax the defect in a cell of 72 sites with one k-point, and to move it there along the highest of those modes, up to three (only the highest of a degenerate set), allowing for a small change in their shape. All keep that one lattice. Each method's own would change its values. There is no dispersion term, spin–orbit coupling, temperature or zero-point expansion of the lattice.", "lab_check": "For modes of heavier atoms, r²SCAN passed a check against 45 measured lines in semiconductors, with none in an oxide. It found no mode for one. Its harmonic values of the rest were 2.0% off on average and 9% at worst, and its changes between defects in one host were 8% off, with the right sign in 269 of the 270 that were over 3%. HSE06 was about 2% off, and PBEsol and RPBE 3 to 4% too low. Over both H and heavier atoms, 45 isotope shifts were 4.6% off. Most of the measured lines were read in abstracts, reviews and tables, and no mode in a gap of the host's bands was among them.", "known_error": "Most defects' modes in such crystals differ by under 3% between this cell and a smaller one. But among those for which the smaller was given up, as here, they differed by up to 15%, and no cell larger than this one was tried. Harder PAW files at 950 eV changed 115 defects' modes by 0.5% on average and 7% at most. Moving every atom changed three defects' by at most 0.2%. A mode near a band's edge can count as local in one cell and not in another, and one can be missed if it's weakly localised, above all in a gap, or if it lies mostly on a displaced neighbour. Under 1,000 cm⁻¹ HSE06's values, which come from its forces, are now and then rough. ", "definitions": "A local mode here lies outside the perfect crystal's phonon bands (over 1% above their top, or in a gap and 2.5% clear of them), and has at least 30% of its kinetic energy on the light atoms and their neighbours. The defect's other atoms may have modes of their own, which are given apart, and only where they were calculated and lie over 2% above the bands. The point group is that of the atoms within about 3 Å of the defect, to 0.05 Å. Modes that it makes degenerate are given as one, at their mean, since the cell's shape and its k-points can split them, and can lower the point group too. Wavenumbers are harmonic unless they're called anharmonic, and are for each element's commonest isotope. Whether a mode shows in infrared absorption or Raman scattering isn't calculated. A light atom's force constants and own wavenumbers are with every other atom held, along its three principal axes, and aren't lines of a spectrum. Its quartiles are those of the wavenumbers among which its kinetic energy along that axis is shared once all atoms move. Inside the host's bands these are rough, since they rest mostly on the perfect crystal's force constants, and are no sharp lines. A small v is a vacancy.", "notes": ["A smaller cell, of 72 sites, was tried first and given up. A light atom's bond came out 1.4% off the search's.", "HSE06 has no value for a mode that may mix strongly with others in that method, or that it found unstable.", "PBEsol has no value for a mode that may mix strongly with others in that method, or that it found unstable.", "RPBE has no value for a mode that may mix strongly with others in that method, or that it found unstable."], "structure_in_r²SCAN": {"shape": "One F lies on a 4-fold site of N, with 4 Ga at 2.16 to 2.24 Å. One P lies on a 4-fold site of N, with 4 Ga at 2.18 to 2.23 Å. Those two atoms are 3.24 Å apart.", "point_group": "Cs", "atoms_Å": {"F#1": "0.000 0.000 0.000", "P#2": "1.609 0.927 2.658", "Ga#3": "0.068 0.038 -2.162", "Ga#4": "1.889 1.089 0.505", "Ga#5": "-0.174 -0.097 3.433", "Ga#6": "0.054 -2.041 0.831", "Ga#7": "-1.748 1.068 0.835", "Ga#8": "3.444 -0.075 3.420", "Ga#9": "1.655 3.018 3.419", "N#10": "1.683 0.971 -2.477"}, "largest_force_left_eV/Å": 0.005}, "electrons_in_r²SCAN": {"net_spin_μB": 0, "least_gap_within_one_spin_at_the_k_point_eV": 2.97, "energies_of_other_net_spins_above_it_unrelaxed_with_72_sites_and_one_k_point_eV": {"2 μB": 3.2}}, "top_of_the_host's_phonon_bands_in_r²SCAN": "742 cm⁻¹, from the force constants of a perfect cell of 156 sites. Those lack the long-range field of the longest longitudinal optical waves, which may lie higher, or in a gap. Without that field a gap among the optical bands can also close, and a mode in it then isn't listed.", "local_modes": [{"r²SCAN_wavenumber_cm⁻¹": 518, "degeneracy": 1, "lies": "in the gap between the host's phonon bands, from 342 to 538 cm⁻¹", "shares_of_its_kinetic_energy": {"N#10": 0.34, "P#2": 0.28, "Ga#4": 0.07, "Ga#5": 0.03}, "moves_for_a_longest_of_1": {"F#1": "-0.03 -0.02 0.05", "P#2": "-0.31 -0.17 0.50", "Ga#4": "0.05 0.03 -0.19", "Ga#5": "0.10 0.06 -0.05", "N#10": "0.03 0.01 -1.00"}, "changes_of_bonds_with_those_moves": {"P#2–Ga#4": 0.74, "P#2–Ga#5": -0.64}, "direction_of_P#2's_move": "35° from the c axis", "isotopes_in_r²SCAN": [{"change": "¹⁵N in place of ¹⁴N at N#10", "wavenumber_cm⁻¹": 514, "shift_cm⁻¹": -4.5}], "by_method_with_72_sites_and_one_k_point_cm⁻¹": {"r²SCAN": 514, "HSE06": 512, "PBEsol": 498, "RPBE": 506}, "methods'_range_as_%_of_their_mean": 3.1}, {"r²SCAN_wavenumber_cm⁻¹": 503, "degeneracy": 1, "lies": "in the gap between the host's phonon bands, from 342 to 538 cm⁻¹", "shares_of_its_kinetic_energy": {"P#2": 0.47, "N#10": 0.23, "Ga#5": 0.06, "Ga#4": 0.04}, "moves_for_a_longest_of_1": {"F#1": "0.00 0.00 0.06", "P#2": "0.53 0.30 -0.74", "Ga#3": "-0.04 -0.02 0.01", "Ga#4": "-0.03 -0.01 0.19", "Ga#5": "-0.18 -0.10 0.09", "N#10": "0.01 0.01 -1.00"}, "changes_of_bonds_with_those_moves": {"P#2–Ga#4": -1.01, "P#2–Ga#5": 1.06}, "direction_of_P#2's_move": "39° from the c axis", "isotopes_in_r²SCAN": [{"change": "¹⁵N in place of ¹⁴N at N#10", "wavenumber_cm⁻¹": 497, "shift_cm⁻¹": -6.0}], "note": "In a cell of 72 sites with one k-point it changed its shape, or by over 6%, so its value is less sure, and the methods aren't compared on it."}, {"r²SCAN_wavenumber_cm⁻¹": 455, "degeneracy": 1, "lies": "in the gap between the host's phonon bands, from 342 to 538 cm⁻¹", "shares_of_its_kinetic_energy": {"P#2": 0.72, "Ga#8": 0.07, "Ga#5": 0.06, "Ga#4": 0.06, "Ga#9": 0.05}, "moves_for_a_longest_of_1": {"F#1": "0.07 0.04 0.09", "P#2": "-0.71 -0.36 -0.61", "Ga#4": "-0.03 -0.02 0.18", "Ga#5": "0.17 0.09 -0.05", "Ga#8": "0.17 -0.07 0.08", "Ga#9": "0.02 0.17 0.07", "N#10": "0.00 0.00 -0.09"}, "changes_of_bonds_with_those_moves": {"P#2–Ga#4": -0.67, "P#2–Ga#5": -0.72, "P#2–Ga#9": 0.74, "P#2–Ga#8": 0.83}, "direction_of_P#2's_move": "52° from the c axis", "by_method_with_72_sites_and_one_k_point_cm⁻¹": {"r²SCAN": 458, "HSE06": 457, "PBEsol": 443, "RPBE": 451}, "methods'_range_as_%_of_their_mean": 3.3}, {"r²SCAN_wavenumber_cm⁻¹": 451, "degeneracy": 1, "lies": "in the gap between the host's phonon bands, from 342 to 538 cm⁻¹", "shares_of_its_kinetic_energy": {"P#2": 0.74, "Ga#9": 0.12, "Ga#8": 0.11}, "moves_for_a_longest_of_1": {"P#2": "0.47 -0.88 -0.02", "Ga#8": "-0.20 0.13 -0.08", "Ga#9": "-0.01 0.26 0.08"}, "changes_of_bonds_with_those_moves": {"P#2–Ga#9": 1.1, "P#2–Ga#8": -1.03}, "direction_of_P#2's_move": "89° from the c axis"}], "light_atoms_in_r²SCAN": [{"atom": "P#2", "neighbours_Å": {"Ga#4": 2.177, "Ga#5": 2.198, "Ga#9": 2.225, "Ga#8": 2.225}, "principal_axes": [{"axis": "-0.54 -0.31 0.78", "force_constant_eV/Å²": 25.3, "own_wavenumber_cm⁻¹": 472, "quartiles_cm⁻¹": [500, 500, 520]}, {"axis": "-0.48 0.88 0.01", "force_constant_eV/Å²": 19.4, "own_wavenumber_cm⁻¹": 413, "quartiles_cm⁻¹": [450, 450, 450]}, {"axis": "-0.69 -0.37 -0.63", "force_constant_eV/Å²": 19.1, "own_wavenumber_cm⁻¹": 410, "quartiles_cm⁻¹": [450, 450, 450]}]}, {"atom": "F#1", "neighbours_Å": {"Ga#3": 2.163, "Ga#6": 2.204, "Ga#7": 2.212, "Ga#4": 2.238}, "principal_axes": [{"axis": "0.28 0.17 0.94", "force_constant_eV/Å²": 4.9, "own_wavenumber_cm⁻¹": 265, "quartiles_cm⁻¹": [260, 260, 260]}, {"axis": "-0.50 0.86 0.00", "force_constant_eV/Å²": 3.59, "own_wavenumber_cm⁻¹": 227, "quartiles_cm⁻¹": [200, 220, 230]}, {"axis": "0.82 0.48 -0.33", "force_constant_eV/Å²": 2.96, "own_wavenumber_cm⁻¹": 206, "quartiles_cm⁻¹": [180, 200, 210]}]}], "bonds_by_method_with_72_sites_and_one_k_point_Å": {"mean from P#2 to Ga#4, Ga#5, Ga#9 and Ga#8": {"r²SCAN": 2.202, "HSE06": 2.207, "PBEsol": 2.206, "RPBE": 2.204}, "mean from F#1 to Ga#3, Ga#6, Ga#7 and Ga#4": {"r²SCAN": 2.194, "HSE06": 2.206, "PBEsol": 2.201, "RPBE": 2.198}}, "host_crystal": {"primitive_cell_Å": ["3.1839 0.0000 0.0000", "-1.5920 2.7574 0.0000", "0.0000 0.0000 5.1846"], "supercell_matrices": {"156 sites": [[3, -1, 1], [-2, -3, 2], [1, -2, -2]], "72 sites": [[-2, 1, 1], [2, -1, 1], [3, 3, 1]]}}, "run_times": ["r²SCAN relaxation, force constants and local modes, in VASP, in the small cell (72 atoms): 3,535 s on 16 vCPUs (AMD EPYC).", "r²SCAN relaxation, force constants and local modes, in VASP, in the main cell (156 atoms): 9,373 s on 32 vCPUs (AMD EPYC).", "r²SCAN relaxation and displacements, in VASP, in the small cell (72 atoms): 1,626 s on 16 vCPUs (Intel Xeon).", "HSE06 relaxation and displacements, in VASP, in the small cell (72 atoms): 3,099 s on 32 vCPUs (AMD EPYC).", "PBEsol relaxation and displacements, in VASP, in the small cell (72 atoms): 508 s on 16 vCPUs (Intel Xeon).", "RPBE relaxation and displacements, in VASP, in the small cell (72 atoms): 928 s on 16 vCPUs (AMD EPYC).", "r²SCAN single point at another spin, in VASP, in the small cell (72 atoms): 267 s on 16 vCPUs (AMD EPYC)."]}